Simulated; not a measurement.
{"series": "added HX (1.2 per nm², or 1/2 for each (1×1) cell of the unreconstructed face), on a rearranged form of α-cristobalite SiO₂(101) with NH₂", "what_changes": "the halogen X", "about": "These values are gathered from the members' own records, and the series may have further members that aren't given here. A pair of members is compared in the methods that have both. The methods disagree on it if two put it in opposite orders, each by more than any stated margin, and it's otherwise too close to tell if one is within that margin. Signs are counted likewise. A percentage is null where the mean size is within the margin. Agreement between methods doesn't show that they're right.", "quantities": [{"quantity": "the mean energy of HX(g) → HX(surface, split or whole), in eV", "methods_and_checks": ["r²SCAN+rVV10, on the lowest structures that a search on learned potentials and DFT's relaxations found. A mean or a change counts from the starting surface. RPBE, rev-vdW-DF2 and HSE06 are single points on the r²SCAN+rVV10 structures and lattice, and of those only rev-vdW-DF2 has dispersion. The cell keeps the untreated lattice, so a modified layer can be strained. Energies have no zero-point, thermal or spin–orbit terms, and none is a barrier. These values haven't been checked against measurements. The starting surface is a rearranged form, which a search with nothing added found below the surface as it was first made."], "members": [{"member": "F", "note": "The added atoms lie on the surface, and break none of its back bonds. Still whole: 0 of the 2 HF. Formed, and still on the surface: 2 NH₃.", "r²SCAN+rVV10": -1.2, "RPBE": -1.02, "rev-vdW-DF2": -1.09, "HSE06": -1.07}, {"member": "Cl", "note": "The added atoms lie on the surface, and break none of its back bonds. Still whole: 0 of the 2 HCl. Formed, and still on the surface: 1 NH₄⁺.", "r²SCAN+rVV10": -0.94, "RPBE": -0.54, "rev-vdW-DF2": -0.86, "HSE06": -0.72}], "agreement": {"margin": 0.03, "all methods": {"on_each_member's_sign": {"agree": 2, "disagree": 0}, "on_each_pair's_order": {"agree": 1, "disagree": 0}}, "RPBE against r²SCAN+rVV10": {"on_each_member's_sign": {"agree": 2, "disagree": 0}, "on_each_pair's_order": {"agree": 1, "disagree": 0}, "mean_difference": 0.29, "mean_absolute_difference_as_percent_of_the_mean_size": 27.1, "mean_absolute_difference_in_changes_between_members_as_percent_of_their_mean_size": 84.6}, "rev-vdW-DF2 against r²SCAN+rVV10": {"on_each_member's_sign": {"agree": 2, "disagree": 0}, "on_each_pair's_order": {"agree": 1, "disagree": 0}, "mean_difference": 0.095, "mean_absolute_difference_as_percent_of_the_mean_size": 8.9, "mean_absolute_difference_in_changes_between_members_as_percent_of_their_mean_size": 11.5}, "HSE06 against r²SCAN+rVV10": {"on_each_member's_sign": {"agree": 2, "disagree": 0}, "on_each_pair's_order": {"agree": 1, "disagree": 0}, "mean_difference": 0.175, "mean_absolute_difference_as_percent_of_the_mean_size": 16.4, "mean_absolute_difference_in_changes_between_members_as_percent_of_their_mean_size": 34.6}}}, {"quantity": "the rise of the vacuum level over the slab's inside, in eV", "methods_and_checks": ["r²SCAN+rVV10, on the lowest structures that a search on learned potentials and DFT's relaxations found. A mean or a change counts from the starting surface. RPBE, rev-vdW-DF2 and HSE06 are single points on the r²SCAN+rVV10 structures and lattice, and of those only rev-vdW-DF2 has dispersion. The cell keeps the untreated lattice, so a modified layer can be strained. Energies have no zero-point, thermal or spin–orbit terms, and none is a barrier. These values haven't been checked against measurements. The starting surface is a rearranged form, which a search with nothing added found below the surface as it was first made."], "members": [{"member": "F", "r²SCAN+rVV10": 0.51, "RPBE": 0.49, "rev-vdW-DF2": 0.5, "HSE06": 0.53}, {"member": "Cl", "r²SCAN+rVV10": 1.09, "RPBE": 1.08, "rev-vdW-DF2": 1.07, "HSE06": 1.1}], "agreement": {"margin": 0.03, "all methods": {"on_each_member's_sign": {"agree": 2, "disagree": 0}, "on_each_pair's_order": {"agree": 1, "disagree": 0}}, "RPBE against r²SCAN+rVV10": {"on_each_member's_sign": {"agree": 2, "disagree": 0}, "on_each_pair's_order": {"agree": 1, "disagree": 0}, "mean_difference": -0.015, "mean_absolute_difference_as_percent_of_the_mean_size": 1.9, "mean_absolute_difference_in_changes_between_members_as_percent_of_their_mean_size": 1.7}, "rev-vdW-DF2 against r²SCAN+rVV10": {"on_each_member's_sign": {"agree": 2, "disagree": 0}, "on_each_pair's_order": {"agree": 1, "disagree": 0}, "mean_difference": -0.015, "mean_absolute_difference_as_percent_of_the_mean_size": 1.9, "mean_absolute_difference_in_changes_between_members_as_percent_of_their_mean_size": 1.7}, "HSE06 against r²SCAN+rVV10": {"on_each_member's_sign": {"agree": 2, "disagree": 0}, "on_each_pair's_order": {"agree": 1, "disagree": 0}, "mean_difference": 0.015, "mean_absolute_difference_as_percent_of_the_mean_size": 1.9, "mean_absolute_difference_in_changes_between_members_as_percent_of_their_mean_size": 1.7}}}, {"quantity": "the energy to take off H₂O(g), in eV", "methods_and_checks": ["r²SCAN+rVV10. Each value is one local removal from the lowest structure that a search found, with ligands from within 5 Å. What stays behind was only relaxed, so a value is an upper bound, and can jump by several eV between members with the atom that was within reach and how well its hole heals. All the methods share those structures, so their agreement doesn't make such a jump a trend in etching. None has been checked against a measurement. RPBE, rev-vdW-DF2 and HSE06 are single points on the r²SCAN+rVV10 structures and lattice, and of those only rev-vdW-DF2 has dispersion. The cell keeps the untreated lattice, so a modified layer can be strained. Energies have no zero-point, thermal or spin–orbit terms, and none is a barrier."], "members": [{"member": "F", "note": "Bonds cut: 2 Si–O and 2 N–H. It had none of its 2 ligands, and took 2 from other atoms.", "r²SCAN+rVV10": 4.31, "RPBE": 3.7, "rev-vdW-DF2": 4.04, "HSE06": 4.13}, {"member": "Cl", "note": "Bonds cut: 2 Si–O and 2 N–H. It had none of its 2 ligands, and took 2 from other atoms.", "r²SCAN+rVV10": 4.16, "RPBE": 3.54, "rev-vdW-DF2": 3.88, "HSE06": 3.98}], "agreement": {"margin": 0.03, "all methods": {"on_each_member's_sign": {"agree": 2, "disagree": 0}, "on_each_pair's_order": {"agree": 1, "disagree": 0}}, "RPBE against r²SCAN+rVV10": {"on_each_member's_sign": {"agree": 2, "disagree": 0}, "on_each_pair's_order": {"agree": 1, "disagree": 0}, "mean_difference": -0.615, "mean_absolute_difference_as_percent_of_the_mean_size": 14.5, "mean_absolute_difference_in_changes_between_members_as_percent_of_their_mean_size": 6.7}, "rev-vdW-DF2 against r²SCAN+rVV10": {"on_each_member's_sign": {"agree": 2, "disagree": 0}, "on_each_pair's_order": {"agree": 1, "disagree": 0}, "mean_difference": -0.275, "mean_absolute_difference_as_percent_of_the_mean_size": 6.5, "mean_absolute_difference_in_changes_between_members_as_percent_of_their_mean_size": 6.7}, "HSE06 against r²SCAN+rVV10": {"on_each_member's_sign": {"agree": 2, "disagree": 0}, "on_each_pair's_order": {"agree": 1, "disagree": 0}, "mean_difference": -0.18, "mean_absolute_difference_as_percent_of_the_mean_size": 4.3, "mean_absolute_difference_in_changes_between_members_as_percent_of_their_mean_size": 0.0}}}]}